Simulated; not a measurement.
{"series": "Pairs of Ti on a site of Hf with a defect between the sites in monoclinic HfO2, at the charge -1", "what_changes": "the partner", "about": "These values are gathered from the members' own records, and the series may have further members that aren't given here. A pair of members is compared in the methods that have both. The methods disagree on it if two put it in opposite orders, each by more than any stated margin, and it's otherwise too close to tell if one is within that margin. Signs are counted likewise. A percentage is null where the mean size is within the margin. Agreement between methods doesn't show that they're right.", "quantities": [{"quantity": "the relaxation volume with the Fermi level tied to the valence band's edge, in Å³", "methods_and_checks": ["Plane-wave PAW DFT, from supercells' stresses, with each method on its own lattice. Against measurements, and as a share of their mean size, HSE06 missed the volumes of 12 dopants in Si, Ge, GaAs and diamond by 20% on average, the pressure shifts of 16 levels in Si, Ge, GaAs and InP by 19%, and the traceless dipoles of 6 defects in Si and diamond by 26%, with every clear sign right. Most of those levels' shifts are largely the band's own. No other host was checked, and so no oxide or nitride."], "members": [{"member": "an interstitial F", "HSE06": -2.6, "DD-r²SCAN": -1.7, "r²SCAN": -1.2}, {"member": "an interstitial Li", "HSE06": 3.2, "DD-r²SCAN": 5.0, "r²SCAN": 4.1}, {"member": "an interstitial N", "HSE06": 2.7, "DD-r²SCAN": 4.9, "r²SCAN": 4.9}], "agreement": {"margin": 0.7, "all methods": {"on_each_member's_sign": {"agree": 3, "disagree": 0}, "on_each_pair's_order": {"agree": 2, "disagree": 0, "too_close_to_tell": 1}}, "DD-r²SCAN against HSE06": {"on_each_member's_sign": {"agree": 3, "disagree": 0}, "on_each_pair's_order": {"agree": 2, "disagree": 0, "too_close_to_tell": 1}, "mean_difference": 1.63, "mean_absolute_difference_as_percent_of_the_mean_size": 57.6, "mean_absolute_difference_in_changes_between_members_as_percent_of_their_mean_size": 22.4}, "r²SCAN against HSE06": {"on_each_member's_sign": {"agree": 3, "disagree": 0}, "on_each_pair's_order": {"agree": 2, "disagree": 0, "too_close_to_tell": 1}, "mean_difference": 1.5, "mean_absolute_difference_as_percent_of_the_mean_size": 52.9, "mean_absolute_difference_in_changes_between_members_as_percent_of_their_mean_size": 22.4}}}]}